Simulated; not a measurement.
{"film": "amorphous InGaZnO₄ (cooled at 3 K/ps)", "defect": "an added N₂ molecule", "series": "N₂ molecules in amorphous InGaZnO₄ (cooled at 3 K/ps), from site to site", "method": "Plane-wave PAW DFT in our DFT code, at the one k-point (¼, ¼, ¼) and at the film's own fixed lattice. r²SCAN found the structures, with the middle of a smooth cutoff at 330 eV in the searches and then at 540 eV. HSE06, DD-PBE0 and HISS are single points at those structures, at 510 eV. DD-PBE0 has 1/ε∞ = 0.275 of exact exchange, by the film's calculated ε∞, and HISS is a double range-separated hybrid. An even number of electrons was relaxed without spin, and then tested for a lower magnetic state in r²SCAN, but not in the hybrids. \"HSE06, relaxed\" is no single point, but has each structure converged again in HSE06. At each charge DFT relaxed starting structures about the site. Where a first round of those gave a form of the wanted sort, with an even number of electrons, a learned potential proposed more. The lowest form of that sort was taken, which needn't be the lowest in the cell. Where hops were searched, it then settled, step by step, into any lower minimum that it reaches with its charge kept, either over less than 0.2 eV or, if that minimum is no hop away, by a way no higher than its lowest hop. The film wasn't annealed about it. Only whole, neutral N₂ was searched. The first starts lay within about 3.5 Å of the chosen O, and were followed wherever they relaxed to. No dispersion correction was added, which would lower a molecule's energy in the film. Its turning and rattling are treated as harmonic vibrations, which is crude in a wide void. A formation energy counts from the free molecule at rest. The edges are from a 2×2×2 mesh through Γ. Electrons that spread over more than a quarter of the atoms are the band's, and give no value. Atoms' charges and spins, lengths and harmonic wavenumbers are r²SCAN's, the last with all but the defect's own atoms held. A free energy adds the ideal gases, those atoms' modes and an O₂'s spin states, less the chosen O's three modes for each O of the film that those atoms include or replace, and no other change in the film's vibrations or edges. To see whether the glass itself had relaxed, each of r²SCAN's forms was undone and relaxed, which can miss a gain. A form one hop away wasn't, and may include one. It's the end of a hop that was recorded, and others may end lower. In, Ga and Zn count as bonded to O, F or N within 2.65, 2.35 and 2.5 Å, and to Cl within 0.35 more. Two anions are bonded within 2.1 Å, or 2.3 with Cl. A metal's count of O leaves out an added O₂. Its bond to O is broken or made if it passes that length by 0.15 Å on both sides. Coordinates are in Å from the middle of the defect's anions, or from the O that has most of a lone hole, as are a form's distances to the chosen site and to other forms. The film's change leaves out any atom that is added or taken out, with its bonds.", "film's_making": "The film is modelled by 8 cubic, periodic and stoichiometric cells of 168 atoms, with no surface and no hydrogen of their own. A learned potential cooled each from a melt, at 3 K/ps from 1,900 to 700 K, at no pressure. r²SCAN relaxed the cells to zero pressure, though a cube keeps a shear stress of about 1 GPa, and aged them: it put a vacancy (neutral, and +2) or a proton at each O, or a hydride beside each metal atom, relaxed, undid that and relaxed again, and kept any form that was over 0.04 eV lower with no O–O or metal–metal bond. A wider search can still find lower ones. A sputtered or ALD film isn't made so, and its structure may differ.", "known_errors": "At 30 sites of ten such defects in three compositions, r²SCAN's search was repeated with up to twice the starts and other random shakes. Of their 55 forms, 51 kept their energy within 0.05 eV. The other four differed by 0.3 to 0.5 eV (20 to 35% of r²SCAN's mean gap), two each way, so a search can miss a lower form. In cells four times as large, relaxed again in r²SCAN at the lower cutoff and with no new search, 55 formation energies moved by 0.13 eV, and 39 levels by 0.12 (root mean squares; both about 9% of that gap). Those of charged added O, of two holes and of two trapped electrons moved by up to 0.5. At the same structures, 16 r²SCAN levels differed in VASP by 0.04 eV, and 47 formation energies by 0.08 (root mean squares; 3 and 6% of that gap).", "lab_check": "No energy or level of this defect in an amorphous film was compared with a measurement, so those and their trends with composition are unchecked.", "cell": {"atoms": "In24 Ga24 Zn24 O96", "side_Å": 12.9, "film's_density_g/cm³": 5.88}, "site": "cell 7, site 129, an O that was chosen beside its cell's widest void", "cell's_gap_eV": {"r²SCAN": 1.55, "HSE06": 2.64, "DD-PBE0": 3.58, "HISS": 3.56, "HSE06, relaxed": 2.7}, "charges": [{"charge": "0", "starting_structures": "27", "it_is": "an N₂ molecule", "bonds": ["N–N at 1.094 Å"], "its_anions": [{"atom": "N", "its_metals_(and_how_many_O_each_has)": "none", "Bader_charge_e": -0.02}, {"atom": "N", "its_metals_(and_how_many_O_each_has)": "none", "Bader_charge_e": -0.07}], "from_the_chosen_site_Å": 2.33, "film's_change": {"furthest_move": "O by 0.32 Å", "bonds_made": "1 Zn–O"}, "atoms_within_3.5_Å_xyz": "N 0.30 0.38 0.25; N -0.30 -0.38 -0.25; O 2.57 -0.33 -0.38; O -1.15 2.31 -0.97; O -2.62 0.11 1.00; O 0.30 -0.83 2.66; Zn -1.94 2.02 0.79; Ga 1.93 -1.90 -1.09; O 0.04 0.50 -3.00; O 0.42 -2.15 -2.20; Ga -1.55 1.22 -2.40; In -1.51 -1.63 2.21; O -0.56 2.13 2.26; Ga 0.56 0.90 3.00; O 1.19 -3.03 0.17; O -2.17 -2.50 0.25; O -2.64 -0.24 -2.00; Ga -3.22 -0.97 -0.38; O 2.02 2.67 -0.65; Ga 3.26 0.21 1.23", "its_own_atoms'_wavenumbers_cm⁻¹": [2388, 288, 268, 201, 151, 119], "formation_energy_eV": {"r²SCAN": 1.18, "HSE06": 1.55, "DD-PBE0": 1.51, "HISS": 1.39, "HSE06, relaxed": 1.55}, "to_add_for_a_free_energy_eV": {"against": "1 bar of N₂", "100 °C": 0.61}}], "note_on_the_runs": "A run of rough relaxations has up to four, with the time of all and the steps of the longest.", "run_times": ["rough r²SCAN relaxations of a search, in our DFT code, 8 runs (168 to 170 atoms): 103 to 975 s each on 4 vCPUs (AMD EPYC, Intel Xeon).", "relaxations with a learned potential, and not DFT (170 atoms): 7 s on one shared H100.", "r²SCAN relaxation and single point, in our DFT code, 2 runs (168 to 170 atoms): 175 to 212 s each on 8 vCPUs (AMD EPYC).", "single points in HSE06, DD-PBE0, HISS, with the search for lower states, in our DFT code (170 atoms): 72 s on one H100.", "HSE06 relaxation and single point, in our DFT code (170 atoms): 29 s on one H100.", "r²SCAN force constants by finite differences, in our DFT code, 2 runs (168 to 170 atoms): 297 to 559 s each on 8 vCPUs (Intel Xeon).", "the molecule N₂ in each method, with its modes, in our DFT code (2 atoms): 189 s on 8 vCPUs (AMD EPYC).", "rough r²SCAN relaxations of a search, in our DFT code (168 atoms): 84 s on 8 vCPUs (AMD EPYC).", "single points in HSE06, DD-PBE0, HISS, with the search for lower states, in our DFT code (168 atoms): 48 s on one H200.", "HSE06 relaxation and single point, in our DFT code (168 atoms): 33 s on one H200.", "single points in r²SCAN, HSE06, DD-PBE0, HISS, with the search for lower states, in our DFT code (168 atoms): 124 s on one H200.", "single points in HSE06, with the search for lower states, in our DFT code (168 atoms): 36 s on one H200."]}